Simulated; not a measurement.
{"material": "Fm-3m CeO₂(110) on Fddd Sc₂S₃(001)", "family": "junctions of semiconductors and insulators", "design": {"substrate": "Sc2S3", "film": "CeO2", "fit": 1}, "method": "One abrupt interface between two stoichiometric slabs in vacuum, at 0 K, with the film strained to the substrate. Indices are on the axes of each space group's standard setting. Each crystal was relaxed beforehand in r²SCAN+rVV10 in VASP. The learned potential PET-MAD ranked its faces and endings, and with D3 chose the arrangement, and but for magnetic metals and some other magnets set the film's thinning and inner displacements and each slab's far face, which DFT holds as they are. r²SCAN+rVV10 in our DFT code (PAW, 480 eV, dipole correction) relaxed up to 6 Å on each side of the interface, and the same atoms of each slab alone, for up to three pairs of endings. The values are those of the pair with the highest work of separation less the cost of its two cuts, which is the potential's less what the bare slabs gain in DFT. Band edges are those of the unstrained bulk crystals in HSE06, plus any spin–orbit shift from r²SCAN in VASP, lined up by the atoms' potentials in each slab's middle, and followed to the interface along any field there.", "check_against_measurements": {"summary": "The valence offsets were compared with published measurements on 103 pairs, whatever face was measured, and the conduction offsets on 40, many of them derived from measured gaps. They were 0.91 and 0.93 eV off (root mean square). Half of the valence offsets were within 0.38 eV, but 19 missed by over 1 eV, and the worst by 3.9 eV. Sorted afterwards, those with a face that is said to be made neutral by a partly filled plane, or with a warning of a field, did no better than predicting no change, and those with a gap of over 6 eV were about 1.2 eV off. The work and the dipole are unchecked. About a fifth of the library was added after this comparison: most of its magnets, ordered alloys and semimetals, every crystal of over 24 atoms, and those with Pr, Nd or a noble gas.", "properties": {"valence offset": {"bar": "missed, with a mean error in a change of 0.92 eV, against a bar of 0.35 and 1.76 for predicting no change", "least_change_taken_as_resolved": "0.95 eV"}, "conduction offset": {"bar": "missed, with a mean error in a change of 0.70 eV, against a bar of 0.35 and 1.42 for predicting no change", "least_change_taken_as_resolved": "0.95 eV"}}}, "known_limit": "Our DFT code often warns that a k-mesh, which is shifted off Γ, lacks the crystal's symmetry. For 107 bulk crystals with that warning, the HSE06 gaps were within 0.1 eV of VASP's. Its effect on the slabs is untested.", "warnings": ["Nothing tests how far the two crystals would react in time, or whether this interface could be grown. Other faces, endings or oxygen contents can give very different values."], "substrate": {"formula": "Sc2S3", "space_group": "Fddd", "lattice_lengths_A": [7.385, 10.382, 22.053], "face": "(001)", "cells_in_the_ending": 1, "outer_planes_before_relaxing": "ScS₂, Sc₂S₂ at 1.8 Å", "on_the_relaxed_bare_face": "each element's outermost atom lies at a depth of 0.0 Å for S and 0.3 Å for Sc", "hse06_gap_eV": 1.93, "r2scan_rvv10_gap_without_spin_orbit_coupling_eV": 1.31, "spin_orbit_coupling_included": false, "bare_ionisation_energy_eV": 6.01, "bare_electron_affinity_eV": 4.08}, "film": {"formula": "CeO2", "space_group": "Fm-3m", "lattice_lengths_A": [5.422, 5.422, 5.422], "face": "(110)", "cells_in_the_ending": 1, "outer_planes_before_relaxing": "CeO₂, CeO₂ at 1.9 Å", "on_the_relaxed_bare_face": "each element's outermost atom lies at a depth of 0.0 Å for O and 0.1 Å for Ce", "note": "The lattice lengths are the unstrained crystal's, and the bare levels the strained film's.", "hse06_gap_eV": 3.48, "r2scan_rvv10_gap_without_spin_orbit_coupling_eV": 2.23, "spin_orbit_coupling_included": true, "bare_ionisation_energy_eV": 5.86, "bare_electron_affinity_eV": 2.38}, "fit": "2 cells of CeO₂(110) on 1 of Sc₂S₃(001), with [1-12] along [110], in 38.3 Å² and 100 atoms; the film is strained by −3.7% and −4.3% in the plane and +4.2% along its normal", "values": {"valence_offset_eV": -1.81, "conduction_offset_eV": -0.26, "work_of_separation_J_per_m2": 1.08, "shortest_distance_across_A": 2.0, "interface_dipole_eV": -1.96, "alignment": "staggered (type II), with the lower conduction edge in CeO₂ and the higher valence edge in Sc₂S₃"}, "standard_errors": {}, "definitions": {"valence_offset_eV": "The film's valence edge less the substrate's.", "conduction_offset_eV": "The film's conduction edge less the substrate's.", "work_of_separation_J_per_m2": "The energy to part the interface into two relaxed slabs, with the film still strained.", "shortest_distance_across_A": "The shortest distance between an atom of the substrate and one of the film.", "interface_dipole_eV": "How far joining raises the film's levels against the substrate's, from where a common vacuum level puts them."}, "search": ["the learned potential PET-MAD, with D3's dispersion, relaxed 32 placings, and has a work of separation of 1.23 J/m² for this one", "Sc₂S₃ ends, before relaxing and in one cell of its face, in ScS₂, Sc₂S₂ at 1.8 Å", "CeO₂ ends, before relaxing and in one cell of its face, in CeO₂, CeO₂ at 1.9 Å"], "other_endings": [], "bonding": "shortest distance across 2.00 Å (O–Sc, the film's atom first); contacts within 1.17 times their covalent radii and 0.7 Å of both atoms' shortest: O–Sc 2.6 per nm² at 2.00 Å, Ce–S 5.2 per nm² at 2.89–2.92 Å", "structure": {"cell_A": [[6.371, 0.0, 0.0], [2.09, 6.018, 0.0], [0.0, 0.0, 53.76]], "symbols": "Sc S S Sc S S Sc S S Sc Sc S S Sc S S Sc S S Sc Sc S S Sc S S Sc S S Sc Sc S S Sc S S Sc S S Sc Ce O O Ce O O Ce O O Ce O O Ce O O Ce O O Ce O O Ce O O Ce O O Ce O O Ce O O Ce O O Ce O O Ce O O Ce O O Ce O O Ce O O Ce O O Ce O O Ce O O", "substrate_atoms": 40, "positions_from_the_learned_potential_A": [[4.23, 3.01, 6.82], [6.2, 4.43, 6.56], [2.26, 1.59, 6.56], [7.41, 3.01, 8.3], [5.28, 1.5, 8.43], [3.17, 4.52, 8.43], [3.18, 0.0, 8.33], [2.13, 1.57, 10.16], [6.33, 4.45, 10.16], [4.23, 3.01, 10.28], [7.42, 3.01, 12.04], [3.16, 4.45, 12.1], [5.3, 1.57, 12.1], [6.37, 0.0, 13.83], [6.38, 4.47, 13.88], [2.08, 1.55, 13.88], [4.23, 3.01, 13.94], [5.36, 1.48, 15.67], [3.1, 4.54, 15.67], [7.42, 3.01, 15.73], [6.37, 0.0, 17.55], [2.05, 1.53, 17.61], [6.41, 4.49, 17.61], [3.19, 0.0, 19.34], [3.13, 4.56, 19.4], [5.33, 1.46, 19.4], [1.04, 3.01, 19.45], [6.34, 4.58, 21.18], [2.12, 1.44, 21.18], [6.37, 0.0, 21.24], [3.18, 0.01, 23.08], [5.29, 1.43, 23.09], [3.19, 4.57, 23.08], [4.28, 3.04, 24.85], [2.1, 1.54, 24.86], [6.26, 4.62, 24.98], [8.43, 5.97, 24.91], [3.23, 4.47, 26.59], [5.26, 1.47, 26.62], [3.01, 0.25, 26.77], [7.4, 4.39, 47.1], [3.14, 3.63, 47.2], [5.3, 5.16, 47.2], [6.36, 1.38, 45.31], [6.37, 3.65, 45.24], [2.07, 5.13, 45.23], [7.4, 4.39, 43.21], [3.17, 3.65, 43.24], [1.03, 2.13, 43.24], [4.22, 4.39, 41.26], [6.36, 3.65, 41.26], [2.07, 5.14, 41.26], [7.4, 4.39, 39.26], [5.31, 0.64, 39.26], [1.03, 2.13, 39.26], [6.36, 1.38, 37.26], [6.36, 3.65, 37.26], [2.07, 5.14, 37.26], [7.4, 4.39, 35.27], [3.17, 3.65, 35.27], [5.26, 5.14, 35.27], [6.36, 1.37, 33.29], [6.36, 3.64, 33.22], [2.07, 5.14, 33.3], [7.37, 4.39, 31.21], [3.15, 3.64, 31.35], [1.07, 2.03, 31.16], [6.32, 1.4, 29.32], [6.29, 3.62, 29.29], [2.13, 5.24, 29.49], [3.17, 1.38, 47.1], [5.28, 0.62, 47.2], [1.07, 2.15, 47.2], [4.22, 4.39, 45.31], [2.14, 0.64, 45.24], [4.21, 2.12, 45.23], [3.17, 1.38, 43.21], [5.32, 0.64, 43.24], [5.26, 5.13, 43.24], [6.36, 1.38, 41.26], [2.13, 0.64, 41.26], [4.22, 2.13, 41.26], [3.17, 1.38, 39.26], [3.17, 3.65, 39.26], [5.26, 5.14, 39.26], [4.22, 4.39, 37.26], [2.13, 0.64, 37.26], [4.22, 2.13, 37.26], [3.17, 1.38, 35.27], [5.31, 0.64, 35.27], [1.03, 2.13, 35.27], [4.2, 4.4, 33.3], [2.13, 0.65, 33.29], [4.21, 2.13, 33.3], [3.22, 1.39, 31.31], [5.3, 0.64, 31.36], [5.19, 5.17, 31.22], [4.16, 4.3, 29.36], [2.28, 0.43, 28.6], [4.21, 2.1, 29.46]], "relaxed_positions_A": [[4.23, 3.01, 6.82], [6.2, 4.43, 6.56], [2.26, 1.59, 6.56], [7.41, 3.01, 8.3], [5.28, 1.5, 8.43], [3.17, 4.52, 8.43], [3.18, 0.0, 8.33], [2.13, 1.57, 10.16], [6.33, 4.45, 10.16], [4.23, 3.01, 10.28], [7.42, 3.01, 12.04], [3.16, 4.45, 12.1], [5.3, 1.57, 12.1], [6.37, 0.0, 13.83], [6.38, 4.47, 13.88], [2.08, 1.55, 13.88], [4.23, 3.01, 13.94], [5.36, 1.48, 15.67], [3.1, 4.54, 15.67], [7.42, 3.01, 15.73], [6.37, 0.0, 17.55], [2.05, 1.53, 17.61], [6.41, 4.49, 17.61], [3.19, 0.0, 19.34], [3.13, 4.56, 19.4], [5.33, 1.46, 19.4], [1.04, 3.01, 19.45], [6.34, 4.58, 21.18], [2.12, 1.44, 21.18], [6.37, 0.0, 21.24], [3.18, 0.01, 23.06], [5.29, 1.43, 23.1], [3.18, 4.56, 23.09], [4.27, 3.04, 24.85], [2.1, 1.54, 24.87], [6.25, 4.62, 25.0], [8.42, 5.96, 24.92], [3.23, 4.46, 26.61], [5.25, 1.46, 26.64], [3.01, 0.25, 26.76], [7.41, 4.39, 47.13], [3.15, 3.63, 47.23], [5.31, 5.16, 47.24], [6.37, 1.38, 45.35], [6.38, 3.65, 45.28], [2.08, 5.13, 45.27], [7.41, 4.39, 43.25], [3.18, 3.65, 43.28], [1.04, 2.13, 43.28], [4.23, 4.39, 41.3], [6.37, 3.65, 41.3], [2.08, 5.14, 41.3], [7.41, 4.39, 39.3], [5.32, 0.64, 39.3], [1.04, 2.13, 39.3], [6.37, 1.38, 37.3], [6.37, 3.65, 37.3], [2.08, 5.14, 37.3], [7.41, 4.39, 35.31], [3.18, 3.65, 35.31], [5.27, 5.14, 35.3], [6.37, 1.37, 33.31], [6.37, 3.64, 33.25], [2.08, 5.14, 33.32], [7.39, 4.39, 31.25], [3.15, 3.64, 31.37], [1.08, 2.04, 31.17], [6.33, 1.42, 29.32], [6.31, 3.62, 29.3], [2.15, 5.27, 29.51], [3.18, 1.38, 47.13], [5.29, 0.62, 47.23], [1.08, 2.15, 47.24], [4.23, 4.39, 45.35], [2.15, 0.64, 45.28], [4.22, 2.12, 45.27], [3.18, 1.38, 43.25], [5.32, 0.64, 43.28], [5.27, 5.14, 43.28], [6.37, 1.38, 41.3], [2.14, 0.64, 41.3], [4.22, 2.13, 41.3], [3.18, 1.38, 39.3], [3.18, 3.65, 39.3], [5.27, 5.14, 39.3], [4.23, 4.39, 37.3], [2.14, 0.64, 37.3], [4.22, 2.13, 37.3], [3.18, 1.38, 35.31], [5.32, 0.64, 35.31], [1.04, 2.13, 35.3], [4.21, 4.4, 33.31], [2.14, 0.65, 33.31], [4.22, 2.13, 33.33], [3.22, 1.39, 31.33], [5.31, 0.65, 31.37], [5.21, 5.17, 31.25], [4.17, 4.32, 29.38], [2.28, 0.44, 28.61], [4.22, 2.12, 29.46]], "largest_force_eV_per_A": 0.006}, "notes_on_the_results": {"warnings": ["In the slab of CeO₂, the elements' potentials have shifted from the bulk's by amounts that differ by 0.27 eV, and their mean places its edges."]}, "run_times": ["structure search with the learned potential PET-MAD and D3 (100 atoms): 232 s on 16 vCPUs (AMD EPYC).", "r²SCAN+rVV10 potentials and edges of a bulk crystal in our DFT code (20 atoms): 6 s on 16 vCPUs (AMD EPYC).", "HSE06 band edges of a bulk crystal in our DFT code (20 atoms): 10 s on 60 vCPUs (AMD EPYC).", "r²SCAN+rVV10 potentials and edges of a bulk crystal in our DFT code (3 atoms): 14 s on 16 vCPUs (AMD EPYC).", "HSE06 band edges of a bulk crystal in our DFT code (3 atoms): 74 s on 16 vCPUs (AMD EPYC).", "r²SCAN+rVV10 relaxation of a slab in our DFT code, 3 runs (60 to 100 atoms): 562 to 5,825 s each on 16 vCPUs (AMD EPYC).", "r²SCAN+rVV10 single point of a slab in our DFT code, 2 runs (60 to 100 atoms): 165 to 1,510 s each on 16 vCPUs (AMD EPYC).", "r²SCAN+rVV10 relaxation of a slab in our DFT code (40 atoms): 21 s on 16 vCPUs (AMD EPYC).", "r²SCAN+rVV10 single point of a slab in our DFT code (40 atoms): 32 s on 16 vCPUs (AMD EPYC)."]}